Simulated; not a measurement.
{"series": "Adsorption of light diatomic gases on a free monolayer of WSe₂", "what_changes": "the molecule", "about": "These values are gathered from the members' own records, and the series may have further members that aren't given here. A pair of members is compared in the methods that have both. The methods disagree on it if two put it in opposite orders, each by more than any stated margin, and it's otherwise too close to tell if one is within that margin. Signs are counted likewise. A percentage is null where the mean size is within the margin. Agreement between methods doesn't show that they're right.", "quantities": [{"quantity": "adsorption energy, in eV", "methods_and_checks": ["Plane-wave PAW DFT, with one adsorbate in a periodic slab's cell. A learned potential proposed the poses, r²SCAN+rVV10 relaxed the best, and the other functionals took its lowest structure, which they relaxed again on metals and left as it was elsewhere, so another form may be lower in them. Each value is for the lowest structure found in which the adsorbate stays whole, counted from the clean slab and the free adsorbate, and is negative for binding. A member that reacted in every start, or in effect in its lowest structure, is missing. Reactions weren't searched for and no barrier was calculated, so a member with no remark on a lower product may be only metastable too. Members can also differ in their cell, as each one's coverage shows, and unlike surfaces in their slab's thickness and in how fully they're ended."], "members": [{"member": "H2", "note": "0.7 per nm²; no bond to the surface; its class is unchecked against measurements", "r²SCAN+rVV10": -0.03, "rev-vdW-DF2": -0.04, "RPBE-D3": -0.06, "HSE06-D3": -0.07, "ωB97M-V": -0.05}, {"member": "CO", "note": "0.7 per nm²; no bond to the surface; its class is unchecked against measurements", "r²SCAN+rVV10": -0.11, "rev-vdW-DF2": -0.1, "RPBE-D3": -0.14, "HSE06-D3": -0.18, "ωB97M-V": -0.12}, {"member": "NO", "note": "0.7 per nm²; no bond to the surface; its class is unchecked against measurements", "r²SCAN+rVV10": -0.14, "rev-vdW-DF2": -0.13, "RPBE-D3": -0.14, "HSE06-D3": -0.15, "ωB97M-V": -0.12}, {"member": "O2", "note": "0.7 per nm²; no bond to the surface; its class is unchecked against measurements", "r²SCAN+rVV10": -0.11, "rev-vdW-DF2": -0.09, "RPBE-D3": -0.1, "HSE06-D3": -0.12, "ωB97M-V": -0.11}], "agreement": {"margin": 0.05, "all methods": {"on_each_member's_sign": {"agree": 3, "disagree": 0, "too_close_to_tell": 1}, "on_each_pair's_order": {"agree": 2, "disagree": 0, "too_close_to_tell": 4}}, "rev-vdW-DF2 against r²SCAN+rVV10": {"on_each_member's_sign": {"agree": 3, "disagree": 0, "too_close_to_tell": 1}, "on_each_pair's_order": {"agree": 2, "disagree": 0, "too_close_to_tell": 4}, "mean_difference": 0.0075, "mean_absolute_difference_as_percent_of_the_mean_size": 12.8, "mean_absolute_difference_in_changes_between_members_as_percent_of_their_mean_size": 27.3}, "RPBE-D3 against r²SCAN+rVV10": {"on_each_member's_sign": {"agree": 3, "disagree": 0, "too_close_to_tell": 1}, "on_each_pair's_order": {"agree": 2, "disagree": 0, "too_close_to_tell": 4}, "mean_difference": -0.0125, "mean_absolute_difference_as_percent_of_the_mean_size": 17.9, "mean_absolute_difference_in_changes_between_members_as_percent_of_their_mean_size": 45.5}, "HSE06-D3 against r²SCAN+rVV10": {"on_each_member's_sign": {"agree": 3, "disagree": 0, "too_close_to_tell": 1}, "on_each_pair's_order": {"agree": 2, "disagree": 0, "too_close_to_tell": 4}, "mean_difference": -0.0325, "mean_absolute_difference_as_percent_of_the_mean_size": 33.3, "mean_absolute_difference_in_changes_between_members_as_percent_of_their_mean_size": 63.6}, "ωB97M-V against r²SCAN+rVV10": {"on_each_member's_sign": {"agree": 3, "disagree": 0, "too_close_to_tell": 1}, "on_each_pair's_order": {"agree": 3, "disagree": 0, "too_close_to_tell": 3}, "mean_difference": -0.0025, "mean_absolute_difference_as_percent_of_the_mean_size": 12.8, "mean_absolute_difference_in_changes_between_members_as_percent_of_their_mean_size": 39.4}}}]}